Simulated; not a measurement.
{"material": "P4₂/mnm RuO₂(110) on I4₁/amd ZrSiO₄(100)", "family": "metals on semiconductors and insulators", "design": {"substrate": "ZrSiO4", "film": "RuO2", "fit": 1}, "method": "One abrupt interface between two stoichiometric slabs in vacuum, at 0 K, with the film strained to the substrate. Indices are on the axes of each space group's standard setting. Each crystal was relaxed beforehand in r²SCAN+rVV10 in VASP. The learned potential PET-MAD ranked its faces and endings, and with D3 chose the arrangement, and but for magnetic metals and some other magnets set the film's thinning and inner displacements and each slab's far face, which DFT holds as they are. r²SCAN+rVV10 in our DFT code (PAW, 480 eV, dipole correction) relaxed up to 6 Å on each side of the interface, and the same atoms of each slab alone, for up to three pairs of endings. The values are those of the pair with the highest work of separation less the cost of its two cuts, which is the potential's less what the bare slabs gain in DFT. Band edges are those of the unstrained bulk crystals in HSE06, plus any spin–orbit shift from r²SCAN in VASP, lined up by the atoms' potentials in each slab's middle, and followed to the interface along any field there.", "check_against_measurements": {"summary": "The barriers were compared with published measurements on 249 pairs, whatever face was measured and with a pair's two barriers related by its measured gap, and were 0.45 eV off for electrons and 0.53 for holes (root mean square), with the largest misses on wide gaps. Their differences between two substrates under one metal beat predicting none, though for electrons only narrowly without the gaps of over 5 eV, but those between two metals on one substrate didn't: they were 0.44 eV off against 0.38, though 70% of those measured at 0.2 eV or more had the right sign. The works were compared with those of 62 pairs, mostly from liquid drops on ceramics or glass and then raised by 28% (the median by which the solid metals' calculated surface energies exceed their liquids' measured surface tensions), and were 0.76 J/m² too high on average, most of all on nitrides, SiC and diamond, and their differences were worse than predicting none (1.04 against 0.54 J/m²). The dipole is unchecked. Where two metals' barriers were calculated to differ by 0.65 eV or more, the measured difference was typically a third of that, so a ranking of metals is the calculation's, and may not hold in real contacts. The 25 electron barriers that were calculated at 0.6 eV or less, with 1.5 eV or more for holes, were 0.5 eV too low on average. About a fifth of the library was added after this comparison: most of its magnets, ordered alloys and semimetals, every crystal of over 24 atoms, and those with Pr, Nd or a noble gas. Eleven electron barriers with those metals, seven of them Cr's, were then 0.77 eV off, or 0.43 without Cr on BN, which was 2.2 eV too low. Three more were stopped unfinished.", "properties": {"electron barrier": {"bar": "missed, with an error in a change of substrate of 0.63 eV, against a bar of 0.40 and 1.31 for predicting no change", "least_change_taken_as_resolved": "0.65 eV"}, "hole barrier": {"bar": "missed, with an error in a change of substrate of 0.80 eV, against a bar of 0.40 and 1.71 for predicting no change", "least_change_taken_as_resolved": "0.8 eV"}}, "failed": {"a barrier's change between two metals on one substrate": "an error of 0.44 eV, against a bar of 0.40 and 0.38 for predicting no change", "work of separation": "an error in a change of 1.04 J/m², against a bar of 0.45 and 0.54 for predicting no change"}}, "known_limit": "Against measurements of liquid metals on crystals with a gap, this method's works of separation did worse than predicting no change. They are those of ideal, clean faces, and can be many times the measured ones, above all on diamond, SiC and nitrides.", "warnings": ["Nothing tests how far the two crystals would react in time, or whether this interface could be grown. Other faces, endings or oxygen contents can give very different values."], "substrate": {"formula": "ZrSiO4", "space_group": "I4_1/amd", "lattice_lengths_A": [6.605, 6.605, 5.99], "face": "(100)", "cells_in_the_ending": 1, "outer_planes_before_relaxing": "O₂, Zr₂Si₂O₄ at 1.2 Å, O₂ at 2.4 Å", "on_the_relaxed_bare_face": "each element's outermost atom lies at a depth of 0.0 Å for O, 1.1 Å for Si and 1.2 Å for Zr", "hse06_gap_eV": 6.49, "r2scan_rvv10_gap_without_spin_orbit_coupling_eV": 5.27, "spin_orbit_coupling_included": true, "bare_ionisation_energy_eV": 9.0, "bare_electron_affinity_eV": 2.51}, "film": {"formula": "RuO2", "space_group": "P4_2/mnm", "lattice_lengths_A": [4.469, 4.469, 3.11], "face": "(110)", "cells_in_the_ending": 1, "outer_planes_before_relaxing": "O, Ru₂O₂ at 1.2 Å, O at 2.5 Å", "on_the_relaxed_bare_face": "each element's outermost atom lies at a depth of 0.0 Å for O and 1.3 Å for Ru", "note": "The lattice lengths are the unstrained crystal's, and the bare levels the strained film's.", "bare_work_function_eV": 5.73}, "fit": "2 cells of RuO₂(110) on 1 of ZrSiO₄(100), with [001] along [001], in 39.6 Å² and 120 atoms; the film is strained by +4.5% and −3.7% in the plane and +0.7% along its normal", "values": {"electron_barrier_eV": 3.5, "hole_barrier_eV": 2.99, "work_of_separation_J_per_m2": 0.86, "shortest_distance_across_A": 2.18, "interface_dipole_eV": -0.28}, "standard_errors": {}, "definitions": {"electron_barrier_eV": "The substrate's conduction edge less the Fermi level.", "hole_barrier_eV": "The Fermi level less the substrate's valence edge.", "work_of_separation_J_per_m2": "The energy to part the interface into two relaxed slabs, with the film still strained.", "shortest_distance_across_A": "The shortest distance between an atom of the substrate and one of the film.", "interface_dipole_eV": "How far joining raises the film's levels against the substrate's, from where a common vacuum level puts them."}, "search": ["the learned potential PET-MAD, with D3's dispersion, relaxed 32 placings, and has a work of separation of 0.81 J/m² for this one", "ZrSiO₄ ends, before relaxing and in one cell of its face, in O₂, Zr₂Si₂O₄ at 1.2 Å, O₂ at 2.4 Å", "RuO₂ ends, before relaxing and in one cell of its face, in O, Ru₂O₂ at 1.2 Å, O at 2.5 Å"], "other_endings": [], "bonding": "shortest distance across 2.18 Å (O–Zr, the film's atom first); contacts within 1.17 times their covalent radii and 0.7 Å of both atoms' shortest: O–Zr 2.5 per nm² at 2.18 Å, Ru–O 2.5 per nm² at 2.19 Å", "structure": {"cell_A": [[5.99, 0.0, 0.0], [0.0, 6.605, 0.0], [0.0, 0.0, 46.08]], "symbols": "O O Zr Zr Si Si O O O O O O O O Zr Zr Si Si O O O O O O O O Zr Zr Si Si O O O O O O O O Zr Zr Si Si O O O O O O O O Zr Zr Si Si O O O O O O O O Zr Zr Si Si O O O O O O O Ru Ru O O O O Ru Ru O O O O Ru Ru O O O O Ru Ru O O O O Ru Ru O O O O Ru Ru O O O O Ru Ru O O O O Ru Ru O O O", "substrate_atoms": 72, "positions_from_the_learned_potential_A": [[4.75, 3.3, 7.0], [5.73, 6.6, 7.0], [1.43, 6.6, 8.22], [3.07, 3.3, 8.22], [5.96, 3.3, 8.06], [4.52, 6.6, 8.06], [1.11, 2.11, 8.04], [3.39, 1.19, 8.04], [1.11, 4.49, 8.04], [3.39, 5.41, 8.04], [5.5, 6.6, 9.4], [4.98, 3.3, 9.4], [1.9, 6.6, 10.25], [2.59, 3.3, 10.25], [4.51, 3.3, 11.47], [5.97, 6.61, 11.47], [2.99, 6.6, 11.47], [1.51, 3.3, 11.47], [4.06, 5.38, 11.47], [0.44, 4.52, 11.47], [4.06, 1.22, 11.47], [0.44, 2.08, 11.47], [2.57, 3.3, 12.69], [1.92, 0.0, 12.69], [4.92, 3.3, 13.56], [5.57, 0.0, 13.56], [1.5, 0.0, 14.77], [2.99, 3.3, 14.77], [0.0, 3.3, 14.77], [4.49, 0.0, 14.77], [1.07, 2.08, 14.77], [3.42, 1.22, 14.77], [1.07, 4.52, 14.77], [3.42, 5.39, 14.77], [5.57, 0.0, 15.99], [4.92, 3.3, 15.99], [1.92, 0.0, 16.86], [2.57, 3.3, 16.86], [4.49, 3.3, 18.08], [0.0, 0.0, 18.08], [2.99, 0.0, 18.08], [1.5, 3.3, 18.08], [4.07, 5.39, 18.08], [0.42, 4.52, 18.08], [4.07, 1.22, 18.08], [0.42, 2.08, 18.08], [2.57, 3.3, 19.29], [1.92, 0.0, 19.29], [4.92, 3.3, 20.16], [5.57, 0.0, 20.16], [1.52, 6.6, 21.38], [3.0, 3.3, 21.36], [5.98, 3.3, 21.39], [4.49, 6.6, 21.37], [1.05, 2.07, 21.38], [3.43, 1.21, 21.4], [1.05, 4.53, 21.36], [3.41, 5.39, 21.37], [5.57, 6.57, 22.6], [4.9, 3.32, 22.61], [1.94, 0.01, 23.56], [2.5, 3.34, 23.34], [4.41, 3.25, 24.73], [5.98, 6.54, 24.6], [2.94, 6.58, 24.87], [1.46, 3.21, 24.59], [4.0, 5.34, 24.82], [0.44, 4.49, 24.73], [4.15, 1.08, 24.89], [0.32, 2.05, 24.62], [2.61, 2.88, 25.64], [1.77, 0.08, 26.02], [4.7, 0.44, 39.08], [4.71, 3.75, 37.77], [0.21, 0.44, 37.96], [0.22, 5.03, 37.95], [0.22, 2.46, 37.94], [4.71, 0.44, 36.64], [4.71, 3.75, 35.91], [4.71, 0.44, 34.7], [0.22, 3.74, 34.66], [0.22, 1.75, 34.67], [0.22, 5.74, 34.67], [4.71, 3.74, 33.4], [4.71, 0.44, 32.74], [4.72, 3.74, 31.48], [0.25, 0.44, 31.46], [0.23, 5.06, 31.47], [0.23, 2.43, 31.48], [4.71, 0.46, 30.26], [4.73, 3.71, 29.56], [4.67, 0.48, 28.4], [0.15, 3.74, 28.21], [0.2, 1.7, 28.15], [0.14, 5.82, 28.18], [4.73, 3.64, 26.87], [1.71, 0.44, 39.08], [1.72, 3.75, 37.77], [3.21, 0.44, 37.96], [3.21, 5.03, 37.95], [3.21, 2.46, 37.94], [1.72, 0.44, 36.64], [1.71, 3.75, 35.91], [1.72, 0.44, 34.7], [3.21, 3.74, 34.66], [3.22, 1.75, 34.67], [3.22, 5.74, 34.67], [1.72, 3.74, 33.4], [1.72, 0.44, 32.74], [1.71, 3.74, 31.45], [3.18, 0.44, 31.47], [3.21, 5.04, 31.47], [3.21, 2.45, 31.48], [1.72, 0.46, 30.12], [1.7, 3.74, 29.53], [1.74, 0.41, 28.17], [3.24, 3.76, 28.26], [3.22, 1.77, 28.21], [3.27, 5.73, 28.25], [1.67, 3.99, 27.26]], "relaxed_positions_A": [[4.75, 3.3, 7.0], [5.73, 6.6, 7.0], [1.43, 6.6, 8.22], [3.07, 3.3, 8.22], [5.96, 3.3, 8.06], [4.52, 6.6, 8.06], [1.11, 2.11, 8.04], [3.39, 1.19, 8.04], [1.11, 4.49, 8.04], [3.39, 5.41, 8.04], [5.5, 6.6, 9.4], [4.98, 3.3, 9.4], [1.9, 6.6, 10.25], [2.59, 3.3, 10.25], [4.51, 3.3, 11.47], [5.97, 6.61, 11.47], [2.99, 6.6, 11.47], [1.51, 3.3, 11.47], [4.06, 5.38, 11.47], [0.44, 4.52, 11.47], [4.06, 1.22, 11.47], [0.44, 2.08, 11.47], [2.57, 3.3, 12.69], [1.92, 0.0, 12.69], [4.92, 3.3, 13.56], [5.57, 0.0, 13.56], [1.5, 0.0, 14.77], [2.99, 3.3, 14.77], [0.0, 3.3, 14.77], [4.49, 0.0, 14.77], [1.07, 2.08, 14.77], [3.42, 1.22, 14.77], [1.07, 4.52, 14.77], [3.42, 5.39, 14.77], [5.57, 0.0, 15.99], [4.92, 3.3, 15.99], [1.92, 0.0, 16.86], [2.57, 3.3, 16.86], [4.49, 3.3, 18.08], [0.0, 0.0, 18.08], [2.99, 0.0, 18.08], [1.5, 3.3, 18.08], [4.07, 5.39, 18.08], [0.42, 4.52, 18.08], [4.07, 1.22, 18.08], [0.42, 2.08, 18.08], [2.57, 3.3, 19.29], [1.92, 0.0, 19.29], [4.92, 3.3, 20.16], [5.57, 0.0, 20.16], [1.53, 6.6, 21.39], [3.0, 3.3, 21.36], [5.98, 3.3, 21.39], [4.5, 6.6, 21.37], [1.05, 2.07, 21.37], [3.43, 1.21, 21.4], [1.06, 4.53, 21.35], [3.42, 5.39, 21.38], [5.58, 6.57, 22.61], [4.91, 3.31, 22.6], [1.95, 0.02, 23.56], [2.49, 3.33, 23.33], [4.41, 3.23, 24.73], [5.98, 6.52, 24.62], [2.94, 6.57, 24.88], [1.46, 3.2, 24.59], [4.0, 5.32, 24.81], [0.45, 4.48, 24.73], [4.17, 1.05, 24.96], [0.31, 2.04, 24.61], [2.62, 2.85, 25.62], [1.76, 0.06, 26.03], [4.68, 0.44, 39.06], [4.69, 3.75, 37.75], [0.19, 0.44, 37.94], [0.19, 5.03, 37.93], [0.19, 2.46, 37.92], [4.69, 0.44, 36.62], [4.69, 3.75, 35.89], [4.69, 0.44, 34.68], [0.19, 3.75, 34.64], [0.2, 1.75, 34.66], [0.2, 5.74, 34.66], [4.69, 3.74, 33.38], [4.69, 0.44, 32.72], [4.69, 3.74, 31.47], [0.22, 0.44, 31.45], [0.2, 5.06, 31.46], [0.2, 2.43, 31.46], [4.69, 0.46, 30.24], [4.69, 3.73, 29.57], [4.65, 0.47, 28.39], [0.12, 3.75, 28.22], [0.18, 1.71, 28.16], [0.13, 5.8, 28.18], [4.7, 3.64, 26.85], [1.68, 0.44, 39.06], [1.69, 3.75, 37.75], [3.18, 0.44, 37.94], [3.19, 5.03, 37.93], [3.19, 2.46, 37.92], [1.69, 0.44, 36.62], [1.69, 3.75, 35.89], [1.69, 0.44, 34.68], [3.19, 3.75, 34.64], [3.19, 1.75, 34.66], [3.19, 5.74, 34.66], [1.69, 3.74, 33.38], [1.69, 0.44, 32.72], [1.69, 3.74, 31.44], [3.17, 0.44, 31.45], [3.19, 5.06, 31.45], [3.18, 2.43, 31.46], [1.69, 0.45, 30.12], [1.67, 3.76, 29.53], [1.71, 0.42, 28.19], [3.22, 3.76, 28.24], [3.18, 1.76, 28.22], [3.23, 5.74, 28.25], [1.64, 3.92, 27.27]], "largest_force_eV_per_A": 0.062}, "run_times": ["structure search with the learned potential PET-MAD and D3 (120 atoms): 303 s on 16 vCPUs (AMD EPYC).", "r²SCAN+rVV10 potentials and edges of a bulk crystal in our DFT code (12 atoms): 5 s on 16 vCPUs (AMD EPYC).", "HSE06 band edges of a bulk crystal in our DFT code (12 atoms): 9 s on 16 vCPUs (AMD EPYC).", "r²SCAN+rVV10 relaxation of a slab in our DFT code, 3 runs (48 to 120 atoms): 70 to 711 s each on 16 vCPUs (AMD EPYC, Intel Xeon).", "r²SCAN+rVV10 single point of a slab in our DFT code, 3 runs (48 to 120 atoms): 48 to 292 s each on 16 vCPUs (AMD EPYC, Intel Xeon)."]}